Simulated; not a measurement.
{"film": "amorphous InGaZnO₄ (cooled at 3 K/ps)", "defect": "an oxygen vacancy", "series": "Oxygen vacancies in amorphous InGaZnO₄ (cooled at 3 K/ps), from site to site", "method": "Plane-wave PAW DFT in our DFT code, at the one k-point (¼, ¼, ¼) and at the film's own fixed lattice. r²SCAN found the structures, with the middle of a smooth cutoff at 330 eV in the searches and then at 540 eV. HSE06, DD-PBE0 and HISS are single points at those structures, at 510 eV. DD-PBE0 has 1/ε∞ = 0.275 of exact exchange, by the film's calculated ε∞, and HISS is a double range-separated hybrid. An even number of electrons was relaxed without spin, and then tested for a lower magnetic state in r²SCAN, but in the hybrids only at saddles with a narrow gap. \"HSE06, relaxed\" is no single point, but has each structure converged again in HSE06. At each charge DFT relaxed starting structures about the site, and for a full shell that stayed there a learned potential proposed more. The lowest form at the site was taken, which needn't be the lowest in the cell. Where hops were searched, it then settled, step by step, into any lower minimum that it reaches with its electrons kept, either over less than 0.2 eV or, if that minimum is no hop away, by a way no higher than its lowest hop. Values are for the settled form unless they say otherwise. A vacancy lies at that O site of the perfect film which is left over when all O are matched to those by the least movement, so it can move while trapped electrons stay on some of the same metals. An ionised one often settles at another site, and its main level then includes that move. Annealing, which wasn't done, would let an ionised one find lower sites and the glass close up further about it, and so raise its levels. A hop moves an O or H by over 1.5 Å to another site, or changes what an H is bonded to. It keeps any trapped electrons at every minimum and saddle on its way, and in r²SCAN has a barrier back of at least 0.15 eV. Its barrier is r²SCAN's highest saddle over the start, with no zero-point energy or correction for images. Where it has several, those within 0.1 eV of that one were tested too, and some lower ones, as where its prefactor is large. Its rate adds the waiting time over any of them that lengthens the wait by a quarter or more in some method. An untested one may still be the slowest. A rate is along that one way, and counts no time in any minimum but the start. A hop's end may fall further. A single hop may be undone, so these aren't the activation energies of diffusion. Climbing-image nudged elastic bands (NEBs) ran towards the likeliest neighbouring minima. A saddle was sought at each hump, and any that converged was relaxed down both sides, until saddles, or NEBs with no hump, joined the two ends, or a few rounds had run. The lowest hops found are given, with each sort of end in turn. Rates are from harmonic transition-state theory with quantum modes and no thermal expansion, times Skodje and Truhlar's tunnelling factor for a parabolic barrier. A prefactor is one saddle's rate divided by exp(−barrier/kT), so it includes the zero-point energy, which the barrier leaves out. Every method's rate has r²SCAN's prefactor, in which any other mode within 15 cm⁻¹ of zero counts as 15. The modes are the whole cell's, at the lower cutoff. Structures and charges are r²SCAN's. In, Ga and Zn count as bonded to O within 2.65, 2.35 and 2.5 Å, and to H within 2.45, 2.2 and 2.25. A bond to O is broken or made if it passes that by 0.15 Å on both sides. Coordinates are in Å from the O, the vacant site, the H or the middle of two H.", "film's_making": "The film is modelled by 8 cubic, periodic and stoichiometric cells of 168 atoms, with no surface and no hydrogen of their own. A learned potential cooled each from a melt, at 3 K/ps from 1,900 to 700 K, at no pressure. r²SCAN relaxed the cells to zero pressure, though a cube keeps a shear stress of about 1 GPa, and aged them: it put a vacancy (neutral, and +2) or a proton at each O, or a hydride beside each metal atom, relaxed, undid that and relaxed again, and kept any form that was over 0.04 eV lower with no O–O or metal–metal bond. A wider search can still find lower ones. A sputtered or ALD film isn't made so, and its structure may differ.", "known_errors": "At 34 sites r²SCAN's search was repeated with twice the effort and another seed. Of their 50 lowest barriers, 37 stayed within 0.05 eV. The rest moved by a median of 24%, and three several-fold, mostly as the defect began in another form. At the full cutoff and with opposite finite differences, 12 hops' r²SCAN prefactors moved by 0.08 of a decade (root mean square; 20%), but the harmonic approximation itself wasn't tested. Converged again in cells eight times as large, in r²SCAN at the lower cutoff, 61 barriers moved by 0.10 eV (root mean square; 12% of their mean), and most where the defect rearranges the film widely. Nine more had saddles whose filled level lay over r²SCAN's conduction edge or within 0.3 eV of it, and at least four of those ionised. Even with their electrons kept at the defect, the nine fell by 25% on average (17% in HSE06 at those structures), and two by over 75%. At the same structures, 31 r²SCAN barriers differed in VASP by 0.05 eV (root mean square; 6%). Against the RPA at the same structures, 36 barriers of defects with H were on average 12% lower in r²SCAN, and 7 to 8% in HSE06 and DD-PBE0, while HISS's scattered by 12%. For 24 of bare vacancies, the root mean square difference was 5% in HSE06 and DD-PBE0, 10% in r²SCAN and 14% in HISS. ", "lab_check": "We found no measured barrier or rate that is known to be this defect's, so these values are unchecked. Models of films' anneals and transistors' drift that were built on like calculations have missed their tests against measurements.", "cell": {"atoms": "In24 Ga24 Zn24 O96", "side_Å": 12.76, "film's_density_g/cm³": 5.88}, "site": "cell 4, site 88 (In2Ga), an O that was chosen at random, apart from its cell's others", "charges": [{"charge": "+2", "start": {"vacant_O_site_in_the_perfect_film,_which_isn't_the_chosen_one": {"its_metals_(and_how_many_O_each_has)": "Ga at 1.82 Å (4 O), Ga at 1.86 Å (4 O), In at 2.23 Å (6 O)", "Bader_charge_e": -1.32, "electron's_potential_energy_over_the_mean_at_O_eV": 0.36}}, "search": "19 relaxations at neighbouring places, 84 NEBs and 77 saddles, after pooling with another search in this cell", "hops": [{"hop": "the vacancy moves", "saddles_on_the_way": 5, "film's_change": {"furthest_move": "O by 1.53 Å", "move_over_0.5_Å": "3 O, 2 Ga and 3 Zn", "bonds_broken": "1 In–O, 2 Ga–O and 4 Zn–O", "bonds_made": "2 Ga–O and 3 Zn–O"}, "saddle": {"its_unstable_mode_moves_most": "Ga", "moving_O's_metals": "Ga at 1.81 Å (4 O), In at 2.11 Å (5 O)", "atoms_within_3.5_Å_of_the_moving_O_xyz": "O 0.00 0.00 0.00; Ga -1.04 0.23 1.46; In -1.00 -0.42 -1.81; Ga 2.17 -1.36 0.50; O -1.45 -2.28 -0.95; O 1.95 1.60 -1.46; O -2.60 -0.89 1.36; Ga 2.43 1.89 0.29; O -1.47 2.11 1.74; O 1.50 -2.69 -0.54; O 1.73 1.76 1.93; O -0.56 1.44 -2.80; O 3.25 0.09 0.10; O -0.60 0.05 3.21; O 1.97 -1.40 2.31; Ga 0.64 2.71 -2.09", "imaginary_wavenumber_cm⁻¹": 137}, "end": {"metals_about_the_emptied_site": "In2Ga"}, "end_over_the_start_eV": {"r²SCAN": 0.62, "HSE06": 0.6, "DD-PBE0": 0.61, "HISS": 0.64, "HSE06, relaxed": 0.59}, "barrier_eV": {"r²SCAN": 1.07, "HSE06": 1.1, "DD-PBE0": 1.12, "HISS": 1.24, "HSE06, relaxed": 1.1}, "barrier's_range_across_methods": {"eV": 0.17, "percent_of_their_mean": 15}, "repeats": [{"method": "Exact exchange with RPA correlation in our DFT code, on r²SCAN's orbitals, with a screening cutoff of 200 eV and at the same k-point and structures. The program warns of so coarse a mesh, but in one InGaZnO₄ cell a 2×2×2 one moved a level and two barriers by under 0.01 eV (about 1% of a barrier).", "barrier_eV": 1.09}], "zero-point_change_eV": -0.04, "rates": {"100 °C": {"prefactor_THz": 62.0, "log10_of_the_rate_per_second": {"r²SCAN": -0.6, "HSE06": -1.0, "DD-PBE0": -1.4, "HISS": -2.9, "HSE06, relaxed": -1.0}, "range_in_decades": 2.3}, "250 °C": {"prefactor_THz": 57.0, "log10_of_the_rate_per_second": {"r²SCAN": 3.5, "HSE06": 3.2, "DD-PBE0": 2.9, "HISS": 1.8, "HSE06, relaxed": 3.2}, "range_in_decades": 1.7}, "400 °C": {"prefactor_THz": 55.0, "log10_of_the_rate_per_second": {"r²SCAN": 5.8, "HSE06": 5.5, "DD-PBE0": 5.3, "HISS": 4.5, "HSE06, relaxed": 5.5}, "range_in_decades": 1.3}}}, {"hop": "the vacancy moves", "saddles_on_the_way": 5, "at_the_highest": "a rearrangement on the way", "film's_change": {"furthest_move": "Ga by 1.70 Å", "move_over_0.5_Å": "1 Ga, 9 O, 3 Zn and 2 In", "bonds_broken": "4 In–O, 3 Ga–O and 6 Zn–O", "bonds_made": "2 In–O, 2 Ga–O and 5 Zn–O"}, "saddle": {"its_unstable_mode_moves_most": "O", "moving_O's_metals": "Ga at 1.82 Å (4 O), In at 2.13 Å (6 O), In at 2.14 Å (5 O)", "atoms_within_3.5_Å_of_the_moving_O_xyz": "O 0.00 0.00 0.00; Ga 0.12 1.82 -0.09; In -1.68 -1.27 -0.32; In 1.69 -1.31 -0.12; Zn 0.04 0.05 -2.55; O -0.09 -2.68 0.02; O -0.35 1.90 -1.93; Ga -0.61 -0.22 2.70; O 0.35 1.38 2.55; O 2.73 -0.12 1.24; O -1.23 2.67 0.79; O -2.32 -0.33 2.00; O -1.17 -1.45 -2.52; O 1.68 -1.58 -2.18; O 1.74 2.66 0.15; O -3.00 0.12 -1.28; O 0.62 -1.74 2.78", "imaginary_wavenumber_cm⁻¹": 62}, "end": {"metals_about_the_emptied_site": "In2Ga"}, "end_over_the_start_eV": {"r²SCAN": 1.2, "HSE06": 1.37, "DD-PBE0": 1.42, "HISS": 1.69, "HSE06, relaxed": 1.36}, "barrier_eV": {"r²SCAN": 1.41, "HSE06": 1.62, "DD-PBE0": 1.69, "HISS": 2.0, "HSE06, relaxed": 1.62}, "barrier's_range_across_methods": {"eV": 0.58, "percent_of_their_mean": 35}, "zero-point_change_eV": -0.12, "rates": {"100 °C": {"prefactor_THz": 11000.0, "log10_of_the_rate_per_second": {"r²SCAN": -3.1, "HSE06": -5.9, "DD-PBE0": -6.8, "HISS": -10.9, "HSE06, relaxed": -5.8}, "range_in_decades": 7.9}, "250 °C": {"prefactor_THz": 7200.0, "log10_of_the_rate_per_second": {"r²SCAN": 2.2, "HSE06": 0.2, "DD-PBE0": -0.4, "HISS": -3.4, "HSE06, relaxed": 0.3}, "range_in_decades": 5.6}, "400 °C": {"prefactor_THz": 6100.0, "log10_of_the_rate_per_second": {"r²SCAN": 5.2, "HSE06": 3.6, "DD-PBE0": 3.1, "HISS": 0.8, "HSE06, relaxed": 3.7}, "range_in_decades": 4.4}}, "notes": ["Its prefactor is unusually large, as the modes are much softer at the saddle. The harmonic rate may be too high, or another of its saddles may limit it."]}, {"hop": "the vacancy moves", "saddles_on_the_way": 8, "at_the_highest": "a rearrangement on the way", "film's_change": {"furthest_move": "O by 2.26 Å", "move_over_0.5_Å": "8 O, 4 Ga, 5 Zn and 1 In", "bonds_broken": "2 In–O, 6 Ga–O and 6 Zn–O", "bonds_made": "2 In–O, 7 Ga–O and 9 Zn–O"}, "saddle": {"its_unstable_mode_moves_most": "Ga", "moving_O's_metals": "Ga at 1.86 Å (5 O), Ga at 1.87 Å (4 O), Ga at 2.34 Å (5 O)", "atoms_within_3.5_Å_of_the_moving_O_xyz": "O 0.00 0.00 0.00; Ga 1.12 0.31 -1.45; Ga 0.01 1.59 0.98; Ga 0.52 -1.89 1.28; O 1.81 -0.79 1.88; O 1.48 -1.68 -1.73; O 0.77 2.21 -1.73; O -0.36 1.21 2.72; O -1.38 2.79 0.30; O -0.36 -3.17 0.30; O 2.99 0.75 -0.98; O 1.53 2.72 0.99; O -3.20 0.19 0.72; Zn 3.21 -0.24 0.80; O -1.84 -1.52 -2.42; O 0.66 0.17 -3.33; Ga -0.89 2.89 -1.57", "imaginary_wavenumber_cm⁻¹": 93}, "end": {"metals_about_the_emptied_site": "Ga2Zn"}, "end_over_the_start_eV": {"r²SCAN": 1.38, "HSE06": 1.65, "DD-PBE0": 1.72, "HISS": 2.08, "HSE06, relaxed": 1.64}, "barrier_eV": {"r²SCAN": 1.7, "HSE06": 2.05, "DD-PBE0": 2.14, "HISS": 2.58, "HSE06, relaxed": 2.05}, "barrier's_range_across_methods": {"eV": 0.88, "percent_of_their_mean": 42}, "zero-point_change_eV": -0.15, "rates": {"100 °C": {"prefactor_THz": 15000.0, "log10_of_the_rate_per_second": {"r²SCAN": -6.7, "HSE06": -11.5, "DD-PBE0": -12.7, "HISS": -18.6, "HSE06, relaxed": -11.5}, "range_in_decades": 11.9}, "250 °C": {"prefactor_THz": 8300.0, "log10_of_the_rate_per_second": {"r²SCAN": -0.4, "HSE06": -3.8, "DD-PBE0": -4.7, "HISS": -8.9, "HSE06, relaxed": -3.8}, "range_in_decades": 8.5}, "400 °C": {"prefactor_THz": 6400.0, "log10_of_the_rate_per_second": {"r²SCAN": 3.1, "HSE06": 0.5, "DD-PBE0": -0.2, "HISS": -3.5, "HSE06, relaxed": 0.4}, "range_in_decades": 6.6}}, "notes": ["Its prefactor is unusually large, as the modes are much softer at the saddle. The harmonic rate may be too high, or another of its saddles may limit it."]}]}, {"charge": "0", "start": {"vacant_O_site_in_the_perfect_film": {"its_metals_(and_how_many_O_each_has)": "Ga at 1.84 Å (4 O), In at 2.06 Å (6 O), In at 2.12 Å (6 O)", "Bader_charge_e": -1.28, "electron's_potential_energy_over_the_mean_at_O_eV": -0.09}, "trapped_electrons": {"of_the_highest_filled_level": "Ga with 3 O has 20% (and gains 0.64 e), In with 5 O has 16% (and gains 0.52 e)", "closest_of_those_metals": "Ga–In at 2.81 Å, against 3.36 in the perfect film"}}, "search": "13 relaxations at neighbouring places, 31 NEBs and 35 saddles", "ionising": "It can give electrons to the conduction band. In r²SCAN the lowest such way found has its top 0.47 eV over the start. That is only an upper bound, and has no rate, since the band lies well over its true edge at this k-point. That way is lower than any hop that was found at this charge, so in r²SCAN it would probably ionise first.", "hops": [{"hop": "the vacancy moves", "saddles_on_the_way": 3, "at_the_highest": "a rearrangement on the way", "film's_change": {"furthest_move": "O by 1.57 Å", "move_over_0.5_Å": "2 O, 2 Zn, 2 In and 1 Ga", "bonds_broken": "2 In–O, 1 Ga–O and 3 Zn–O", "bonds_made": "1 In–O, 1 Ga–O and 3 Zn–O"}, "saddle": {"its_unstable_mode_moves_most": "O", "moving_O's_metals": "Ga at 1.83 Å (4 O), In at 2.38 Å (5 O), In at 2.40 Å (6 O)", "atoms_within_3.5_Å_of_the_moving_O_xyz": "O 0.00 0.00 0.00; Ga 1.54 -0.17 0.98; In 0.71 -1.34 -1.84; In -1.85 0.80 -1.30; O -2.39 -1.11 -0.54; Ga -1.87 1.05 1.79; O -0.60 0.09 -2.91; O 2.56 1.37 0.65; O -2.14 2.10 0.37; O 1.15 -0.23 2.79; O 1.08 2.71 -0.95; O 2.55 -0.09 -2.01; Ga 2.43 1.73 -1.71", "imaginary_wavenumber_cm⁻¹": 143}, "end": {"trapped_electrons": {"of_the_highest_filled_level": "In with 3 O has 24% (and gains 0.78 e), In with 6 O has 7% (and gains 0.22 e)", "closest_of_those_metals": "In–In at 2.85 Å, against 3.30 in the perfect film"}, "metals_about_the_emptied_site": "InGa2"}, "end_over_the_start_eV": {"r²SCAN": 0.6, "HSE06": 0.56, "DD-PBE0": 0.58, "HISS": 0.62, "HSE06, relaxed": 0.55}, "barrier_eV": {"r²SCAN": 0.78, "HSE06": 0.82, "DD-PBE0": 0.85, "HISS": 0.97, "HSE06, relaxed": 0.81}, "barrier's_range_across_methods": {"eV": 0.19, "percent_of_their_mean": 22}, "repeats": [{"method": "Exact exchange with RPA correlation in our DFT code, on r²SCAN's orbitals, with a screening cutoff of 200 eV and at the same k-point and structures. The program warns of so coarse a mesh, but in one InGaZnO₄ cell a 2×2×2 one moved a level and two barriers by under 0.01 eV (about 1% of a barrier).", "barrier_eV": 0.86}], "zero-point_change_eV": -0.07, "rates": {"100 °C": {"prefactor_THz": 3900.0, "log10_of_the_rate_per_second": {"r²SCAN": 5.0, "HSE06": 4.6, "DD-PBE0": 4.1, "HISS": 2.5, "HSE06, relaxed": 4.6}, "range_in_decades": 2.6}, "250 °C": {"prefactor_THz": 3500.0, "log10_of_the_rate_per_second": {"r²SCAN": 8.0, "HSE06": 7.7, "DD-PBE0": 7.3, "HISS": 6.2, "HSE06, relaxed": 7.7}, "range_in_decades": 1.8}, "400 °C": {"prefactor_THz": 3300.0, "log10_of_the_rate_per_second": {"r²SCAN": 9.7, "HSE06": 9.4, "DD-PBE0": 9.1, "HISS": 8.3, "HSE06, relaxed": 9.4}, "range_in_decades": 1.4}}, "notes": ["At the end, in r²SCAN, the highest filled level lies over the conduction edge or within 0.3 eV of it, so in a larger cell the band may take its electrons.", "Its prefactor is unusually large, as the modes are much softer at the saddle. The harmonic rate may be too high, or another of its saddles may limit it."]}]}], "note_on_the_runs": "A run of rough relaxations has up to four, with the time of all and the steps of the longest.", "run_times": ["rough r²SCAN relaxations of a search, in our DFT code, 10 runs (167 atoms): 51 to 434 s each on 8 vCPUs (AMD EPYC).", "rough r²SCAN bands, with their saddles and descents, in our DFT code, 115 runs (167 atoms): 110 to 1,872 s each on 8 vCPUs (AMD EPYC, AMD EPYC 9755, Intel Xeon).", "a rough r²SCAN saddle and its descents, in our DFT code, 6 runs (167 atoms): 388 to 550 s each on 4 vCPUs (AMD EPYC, AMD EPYC 9755, Intel Xeon).", "r²SCAN saddle search and single point, in our DFT code, 5 runs (167 atoms): 254 to 481 s each on 8 vCPUs (AMD EPYC, AMD EPYC 9755).", "single points in HSE06, DD-PBE0, HISS, with the search for lower states, in our DFT code, 4 runs (167 atoms): 37 to 68 s each on one H100.", "HSE06 saddle search and single point, in our DFT code, 2 runs (167 atoms): 25 to 28 s each on one H100.", "r²SCAN relaxation and single point, in our DFT code, 4 runs (167 atoms): 258 to 409 s each on 8 vCPUs (AMD EPYC, AMD EPYC 9755).", "HSE06 relaxation and single point, in our DFT code, 2 runs (167 atoms): 21 to 22 s each on one H100.", "the whole cell's rough r²SCAN force constants, by finite differences, in our DFT code, 3 runs (167 atoms): 174 to 235 s each on one H100.", "single points in HSE06, DD-PBE0, HISS, with the search for lower states, in our DFT code, 4 runs (167 atoms): 40 to 123 s each on one H200.", "HSE06 saddle search and single point, in our DFT code, 2 runs (167 atoms): 25 to 29 s each on one H200.", "HSE06 relaxation and single point, in our DFT code, 2 runs (167 atoms): 21 s each on one H200.", "the whole cell's rough r²SCAN force constants, by finite differences, in our DFT code, 3 runs (167 atoms): 181 to 198 s each on one H200.", "single point with r²SCAN, then the RPA, in our DFT code, 2 runs (167 atoms): 86 to 95 s each on one H100.", "single point with r²SCAN, then the RPA, in our DFT code, 2 runs (167 atoms): 82 to 86 s each on one H200."]}